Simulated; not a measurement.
{"formula": "RaLa2F8", "space_group": "C2/m", "property": "effective masses", "method": {"name": "r²SCAN without spin–orbit coupling or phonons, as the bare bands' conductivity masses, averaged over each edge's carriers at 300 K", "program": "The DFT code and BoltzTraP2 26.3.1", "known_error": "We have no test on bands as narrow as its electrons', whose masses depend strongly on the functional, and whose real carriers often hop as small polarons, while in our tests the holes' masses of nine semiconductors were 13% off HSE06's."}, "notes": ["A carrier's mass is the harmonic mean over directions.", "The distance to the next band is the least at one k-point, among the states within 0.1 eV of the edge.", "A density-of-states mass gives the effective density of states at 300 K, and can lie under the conductivity mass where a band isn't parabolic.", "Spin–orbit coupling on its heavy atoms can change the masses markedly.", "Values are capped at 50 mₑ. A heavier mass is only rough, and the interpolation's noise can make it far too light.", "Coordinates of k are in the reciprocal axes of the conventional cell.", "The remaining notes are on the crystal's structure and ground state.", "Nearly all the compounds of Ra from which the hull is built are copies of like elements' compounds, so a missing competing phase is likelier than usual.", "The gap of a halide in r²SCAN is typically 25 to 35% too narrow, by our tests."], "caution": "Some of these results are doubtful; see the notes after them.", "values": {"electron_mass_mₑ": "over 50", "electron_masses_by_direction_mₑ": {"at 21° from [10−1]": "over 50", "along b": "over 50", "at 7° from [101]": "over 50"}, "electron_density_of_states_mass_mₑ": 44, "effective_density_of_conduction_states_at_300_K_per_cm3": 7.3e+21, "conduction_bottom_at": "zone-boundary point k = (0, 1, 0)", "distance_to_the_next_conduction_band_eV": 0.0, "hole_mass_mₑ": 2.6, "hole_masses_by_direction_mₑ": {"at 6° from a": 0.96, "at 6° from the normal to the ab plane": 12, "along b": 48}, "hole_density_of_states_mass_mₑ": 6.6, "effective_density_of_valence_states_at_300_K_per_cm3": 4.3e+20, "valence_top_at": "Γ", "distance_to_the_next_valence_band_eV": 0.0}, "structure": {"cell": {"a": 7.394, "b": 11.145, "c": 4.479, "beta": 100.75}, "sites": [["Ra", "2a", 0, 0, 0], ["La", "4h", 0, 0.3238, 0.5], ["F", "4g", 0, 0.2504, 0], ["F", "4i", 0.3831, 0, 0.2129], ["F", "8j", 0.1856, 0.1379, 0.5626]], "relaxed_in": "r²SCAN", "starting_structure": "a guess, made by putting other elements into another crystal's structure, with its cell estimated from like compounds, by learned potentials and a fit to DFT's volumes"}, "ground_state": {"method": "r²SCAN", "program": "dft", "energy_above_hull_meV_per_atom": 13, "magnetic_order": "none"}, "notes_on_the_results": {"notes": ["Electrons, whose edge lies at the zone-boundary point k = (0, 1, 0): 92 mₑ at 21° from [10−1], 110 along b and 130 at 7° from [101], with a harmonic mean of 110. Their density-of-states mass, with all bands and valleys, is 43.7 mₑ. At the edge's own wavevector, the next band lies 0.04 eV higher. Among the states within 0.1 eV of the edge, that vertical distance falls to zero.", "HSE06 puts the conduction bottom at Γ, so the electrons' masses may differ from these."]}, "run_times": {"this_property": ["r²SCAN single point with band energies, 2 runs (11 atoms, 54 k-points): 5 s (bands at 2 k-points) and 12 s (bands at 89 k-points) on 4 vCPUs (AMD EPYC).", "r²SCAN single point with band energies, 4 runs (11 atoms, 54 k-points): from 10 s to 21 s (both of those: bands at 320 k-points) on 16 vCPUs, summing to 59 s.", "BoltzTraP2, band interpolation and Boltzmann transport (11 atoms, 22 bands, 606 irreducible k-points): 18 s on 4 vCPUs (AMD EPYC).", "Together these used 18 vCPU-minutes."]}}